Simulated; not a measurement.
{"series": "Reactions with H in the gas: abstraction, at a precursor's H", "what_changes": "the precursor, which may be a fragment of one or the product of its earlier exchanges, and may never have been made", "about": "These values are gathered from the members' own records, and the series may have further members that aren't given here. A pair of members is compared in the methods that have both. The methods disagree on it if two put it in opposite orders, each by more than any stated margin, and it's otherwise too close to tell if one is within that margin. Signs are counted likewise. A percentage is null where the mean size is within the margin. Agreement between methods doesn't show that they're right.", "quantities": [{"quantity": "the reaction's enthalpy at 298 K, in kJ/mol", "methods_and_checks": ["Single points in def2-TZVPD in PySCF, on ωB97X-D3(BJ) structures (or in a few cases ωB97X-V's) that the learned potential OrbMol-v2 proposed, with harmonic thermal terms. Each is one reaction of free molecules in the gas, which was listed by rule, and the pair may react faster in another way. Against measurements on small molecules, ωB97M-V missed three of our five marks. Its reaction enthalpies are off by 7 kJ/mol on average (8%) in 27 cases with no transition metal, which passed, and by 20 (24%) in 14 with one, which missed. Its 16 rates of abstraction are off threefold on average, which passed. Its 12 other rates are off twentyfold, and their changes between like cases by 106%, which missed. The worst are its only two of transition metals: Ti(NMe2)4 with NH3 is ten million times too slow, for no known reason, and Fe(CO)4 with H2, which changes spin, 20,000 times too fast. Its 20 activation energies are off by 7 kJ/mol (42%), which missed. In that order CCSD(T), which lacks that Ti case, is off by 6%, 16%, elevenfold, eightfold and 21%. Four more cases have no calculated rate. Nearly all the rates are of silanes and germanes, and none is of Mo, W, Ru, Rh or Ir, nor of an exchange between centres, a silylation, an addition to an oxo or a transfer of O."], "members": [{"member": "AlH(CH3)2 + H → Al(CH3)2 + H2", "note": "Its own record has doubts.", "ωB97M-V": -67.7, "PW6B95-D3(BJ)": -80.9, "PBE0-D3(BJ)": -79.0, "r²SCAN-D4": -87.8}, {"member": "CoH(PF3)4 + H → Co(PF3)4 + H2", "note": "Its own record has doubts.", "ωB97M-V": -150.4, "PW6B95-D3(BJ)": -159.3, "PBE0-D3(BJ)": -142.5, "r²SCAN-D4": -130.9}, {"member": "GeH4 + H → GeH3 + H2", "ωB97M-V": -76.4, "PW6B95-D3(BJ)": -76.1, "PBE0-D3(BJ)": -70.5, "r²SCAN-D4": -82.2}, {"member": "IrH(CO)4 + H → Ir(CO)4 + H2", "note": "Its own record has doubts.", "ωB97M-V": -118.5, "PW6B95-D3(BJ)": -137.4, "PBE0-D3(BJ)": -124.0, "r²SCAN-D4": -135.7}, {"member": "IrH(PF3)4 + H → Ir(PF3)4 + H2", "note": "Its own record has doubts.", "ωB97M-V": -79.5, "PW6B95-D3(BJ)": -95.4, "PBE0-D3(BJ)": -80.3, "r²SCAN-D4": -94.9}, {"member": "MoH2(EtCp)2 + H → MoH(EtCp)2 + H2 (EtCp is ethylcyclopentadienyl, C7H9)", "ωB97M-V": -155.4, "PW6B95-D3(BJ)": -153.1, "PBE0-D3(BJ)": -144.5, "r²SCAN-D4": -149.3}, {"member": "MoH2Cp2 + H → MoHCp2 + H2 (Cp is cyclopentadienyl, C5H5)", "ωB97M-V": -154.5, "PW6B95-D3(BJ)": -152.2, "PBE0-D3(BJ)": -143.9, "r²SCAN-D4": -148.3}, {"member": "MoHCp(CO)3 + H → MoCp(CO)3 + H2 (Cp is cyclopentadienyl, C5H5)", "ωB97M-V": -147.1, "PW6B95-D3(BJ)": -149.7, "PBE0-D3(BJ)": -137.1, "r²SCAN-D4": -147.8}, {"member": "NbH3Cp2 + H → NbH2Cp2 + H2 (Cp is cyclopentadienyl, C5H5)", "ωB97M-V": -182.3, "PW6B95-D3(BJ)": -177.6, "PBE0-D3(BJ)": -168.4, "r²SCAN-D4": -175.6}, {"member": "RhH(CO)4 + H → Rh(CO)4 + H2", "ωB97M-V": -143.1, "PW6B95-D3(BJ)": -158.2, "PBE0-D3(BJ)": -144.4, "r²SCAN-D4": -150.2}, {"member": "RhH(PF3)4 + H → Rh(PF3)4 + H2", "ωB97M-V": -112.6, "PW6B95-D3(BJ)": -121.9, "PBE0-D3(BJ)": -106.4, "r²SCAN-D4": -114.4}, {"member": "RuH2(PF3)4 + H → RuH(PF3)4 + H2", "ωB97M-V": -105.9, "PW6B95-D3(BJ)": -119.8, "PBE0-D3(BJ)": -108.7, "r²SCAN-D4": -115.7}, {"member": "Si2H6 + H → SiH3SiH2 + H2", "ωB97M-V": -56.7, "PW6B95-D3(BJ)": -62.6, "PBE0-D3(BJ)": -60.7, "r²SCAN-D4": -73.6}, {"member": "SiH(CH3)3 + H → Si(CH3)3 + H2", "note": "Its own record has doubts.", "ωB97M-V": -31.4, "PW6B95-D3(BJ)": -42.1, "PBE0-D3(BJ)": -40.3, "r²SCAN-D4": -51.7}, {"member": "SiH(N(CH3)2)3 + H → Si(N(CH3)2)3 + H2", "note": "Its own record has doubts.", "ωB97M-V": -30.2, "PW6B95-D3(BJ)": -44.1, "PBE0-D3(BJ)": -40.6, "r²SCAN-D4": -56.0}, {"member": "SiH2Cl2 + H → SiHCl2 + H2", "ωB97M-V": -45.3, "PW6B95-D3(BJ)": -55.7, "PBE0-D3(BJ)": -51.7, "r²SCAN-D4": -64.5}, {"member": "SiH2I2 + H → SiHI2 + H2", "ωB97M-V": -64.4, "PW6B95-D3(BJ)": -76.9, "PBE0-D3(BJ)": -70.9, "r²SCAN-D4": -84.3}, {"member": "SiH3N(CH3)2 + H → SiH2N(CH3)2 + H2", "ωB97M-V": -56.3, "PW6B95-D3(BJ)": -66.8, "PBE0-D3(BJ)": -63.0, "r²SCAN-D4": -76.1}, {"member": "SiH4 + H → SiH3 + H2", "ωB97M-V": -44.1, "PW6B95-D3(BJ)": -50.2, "PBE0-D3(BJ)": -49.0, "r²SCAN-D4": -61.6}, {"member": "SiHCl3 + H → SiCl3 + H2", "ωB97M-V": -42.9, "PW6B95-D3(BJ)": -55.0, "PBE0-D3(BJ)": -50.3, "r²SCAN-D4": -63.9}, {"member": "SiHF3 + H → SiF3 + H2", "ωB97M-V": -8.9, "PW6B95-D3(BJ)": -18.7, "PBE0-D3(BJ)": -16.3, "r²SCAN-D4": -29.1}, {"member": "TaH3Cp2 + H → TaH2Cp2 + H2 (Cp is cyclopentadienyl, C5H5)", "note": "Its own record has doubts.", "ωB97M-V": -172.1, "PW6B95-D3(BJ)": -167.9, "PBE0-D3(BJ)": -159.9, "r²SCAN-D4": -168.6}, {"member": "WH2Cp2 + H → WHCp2 + H2 (Cp is cyclopentadienyl, C5H5)", "note": "Its own record has doubts.", "ωB97M-V": -128.4, "PW6B95-D3(BJ)": -125.7, "PBE0-D3(BJ)": -119.0, "r²SCAN-D4": -127.8}], "agreement": {"margin": 4.0, "all methods": {"on_each_member's_sign": {"agree": 23, "disagree": 0}, "on_each_pair's_order": {"agree": 228, "disagree": 9, "too_close_to_tell": 16}}, "PW6B95-D3(BJ) against ωB97M-V": {"on_each_member's_sign": {"agree": 23, "disagree": 0}, "on_each_pair's_order": {"agree": 231, "disagree": 6, "too_close_to_tell": 16}, "mean_difference": -7.53, "mean_absolute_difference_as_percent_of_the_mean_size": 9.5, "mean_absolute_difference_in_changes_between_members_as_percent_of_their_mean_size": 13.5}, "PBE0-D3(BJ) against ωB97M-V": {"on_each_member's_sign": {"agree": 23, "disagree": 0}, "on_each_pair's_order": {"agree": 233, "disagree": 2, "too_close_to_tell": 18}, "mean_difference": 0.117, "mean_absolute_difference_as_percent_of_the_mean_size": 7.9, "mean_absolute_difference_in_changes_between_members_as_percent_of_their_mean_size": 15.7}, "r²SCAN-D4 against ωB97M-V": {"on_each_member's_sign": {"agree": 23, "disagree": 0}, "on_each_pair's_order": {"agree": 232, "disagree": 4, "too_close_to_tell": 17}, "mean_difference": -9.39, "mean_absolute_difference_as_percent_of_the_mean_size": 13.8, "mean_absolute_difference_in_changes_between_members_as_percent_of_their_mean_size": 22.6}}}, {"quantity": "the enthalpy of the fastest path's highest saddle over the free reactants at 298 K, in kJ/mol", "methods_and_checks": ["Single points in def2-TZVPD in PySCF, on ωB97X-D3(BJ) structures (or in a few cases ωB97X-V's) that the learned potential OrbMol-v2 proposed, with harmonic thermal terms. Each is one reaction of free molecules in the gas, which was listed by rule, and the pair may react faster in another way. Against measurements on small molecules, ωB97M-V missed three of our five marks. Its reaction enthalpies are off by 7 kJ/mol on average (8%) in 27 cases with no transition metal, which passed, and by 20 (24%) in 14 with one, which missed. Its 16 rates of abstraction are off threefold on average, which passed. Its 12 other rates are off twentyfold, and their changes between like cases by 106%, which missed. The worst are its only two of transition metals: Ti(NMe2)4 with NH3 is ten million times too slow, for no known reason, and Fe(CO)4 with H2, which changes spin, 20,000 times too fast. Its 20 activation energies are off by 7 kJ/mol (42%), which missed. In that order CCSD(T), which lacks that Ti case, is off by 6%, 16%, elevenfold, eightfold and 21%. Four more cases have no calculated rate. Nearly all the rates are of silanes and germanes, and none is of Mo, W, Ru, Rh or Ir, nor of an exchange between centres, a silylation, an addition to an oxo or a transfer of O."], "members": [{"member": "AlH(CH3)2 + H → Al(CH3)2 + H2", "note": "Its own record has doubts.", "ωB97M-V": -36.5, "PW6B95-D3(BJ)": -45.0, "PBE0-D3(BJ)": -52.8, "r²SCAN-D4": -65.2}, {"member": "CoH(PF3)4 + H → Co(PF3)4 + H2", "note": "Its own record has doubts.", "ωB97M-V": -79.4, "PW6B95-D3(BJ)": -81.7, "PBE0-D3(BJ)": -70.1, "r²SCAN-D4": -61.8}, {"member": "GeH4 + H → GeH3 + H2", "ωB97M-V": 8.5, "PW6B95-D3(BJ)": 0.9, "PBE0-D3(BJ)": -2.0, "r²SCAN-D4": -13.8}, {"member": "IrH(CO)4 + H → Ir(CO)4 + H2", "note": "Its own record has doubts.", "ωB97M-V": 4.4, "PW6B95-D3(BJ)": -1.8, "PBE0-D3(BJ)": -4.3, "r²SCAN-D4": -14.1}, {"member": "IrH(PF3)4 + H → Ir(PF3)4 + H2", "note": "Its own record has doubts.", "ωB97M-V": 4.5, "PW6B95-D3(BJ)": -2.3, "PBE0-D3(BJ)": -5.3, "r²SCAN-D4": -15.6}, {"member": "RhH(CO)4 + H → Rh(CO)4 + H2", "ωB97M-V": 2.7, "PW6B95-D3(BJ)": -2.7, "PBE0-D3(BJ)": -4.8, "r²SCAN-D4": -12.5}, {"member": "RhH(PF3)4 + H → Rh(PF3)4 + H2", "ωB97M-V": 2.7, "PW6B95-D3(BJ)": -3.4, "PBE0-D3(BJ)": -6.1, "r²SCAN-D4": -14.7}, {"member": "RuH2(PF3)4 + H → RuH(PF3)4 + H2", "ωB97M-V": 3.4, "PW6B95-D3(BJ)": -2.5, "PBE0-D3(BJ)": -4.9, "r²SCAN-D4": -14.1}, {"member": "Si2H6 + H → SiH3SiH2 + H2", "ωB97M-V": 11.8, "PW6B95-D3(BJ)": 3.1, "PBE0-D3(BJ)": -1.2, "r²SCAN-D4": -13.4}, {"member": "SiH(CH3)3 + H → Si(CH3)3 + H2", "note": "Its own record has doubts.", "ωB97M-V": 11.0, "PW6B95-D3(BJ)": 1.2, "PBE0-D3(BJ)": -4.2, "r²SCAN-D4": -15.8}, {"member": "SiH(N(CH3)2)3 + H → Si(N(CH3)2)3 + H2", "note": "Its own record has doubts.", "ωB97M-V": 10.5, "PW6B95-D3(BJ)": -1.6, "PBE0-D3(BJ)": -6.5, "r²SCAN-D4": -19.0}, {"member": "SiH2Cl2 + H → SiHCl2 + H2", "ωB97M-V": 14.1, "PW6B95-D3(BJ)": 4.6, "PBE0-D3(BJ)": -0.1, "r²SCAN-D4": -12.2}, {"member": "SiH2I2 + H → SiHI2 + H2", "ωB97M-V": 10.1, "PW6B95-D3(BJ)": 0.7, "PBE0-D3(BJ)": -3.0, "r²SCAN-D4": -15.1}, {"member": "SiH3N(CH3)2 + H → SiH2N(CH3)2 + H2", "ωB97M-V": 9.3, "PW6B95-D3(BJ)": -0.7, "PBE0-D3(BJ)": -4.7, "r²SCAN-D4": -17.6}, {"member": "SiH4 + H → SiH3 + H2", "ωB97M-V": 14.1, "PW6B95-D3(BJ)": 5.2, "PBE0-D3(BJ)": 0.3, "r²SCAN-D4": -11.5}, {"member": "SiHCl3 + H → SiCl3 + H2", "ωB97M-V": 14.4, "PW6B95-D3(BJ)": 4.5, "PBE0-D3(BJ)": -0.1, "r²SCAN-D4": -12.3}, {"member": "SiHF3 + H → SiF3 + H2", "ωB97M-V": 29.1, "PW6B95-D3(BJ)": 19.5, "PBE0-D3(BJ)": 13.9, "r²SCAN-D4": 2.1}, {"member": "TaH3Cp2 + H → TaH2Cp2 + H2 (Cp is cyclopentadienyl, C5H5)", "note": "Its own record has doubts.", "ωB97M-V": -1.0, "PW6B95-D3(BJ)": -5.9, "PBE0-D3(BJ)": -6.5, "r²SCAN-D4": -14.5}, {"member": "WH2Cp2 + H → WHCp2 + H2 (Cp is cyclopentadienyl, C5H5)", "note": "Its own record has doubts.", "ωB97M-V": -52.1, "PW6B95-D3(BJ)": -53.2, "PBE0-D3(BJ)": -50.0, "r²SCAN-D4": -59.4}], "agreement": {"margin": 4.0, "all methods": {"on_each_member's_sign": {"agree": 3, "disagree": 11, "too_close_to_tell": 5}, "on_each_pair's_order": {"agree": 67, "disagree": 7, "too_close_to_tell": 97}}, "PW6B95-D3(BJ) against ωB97M-V": {"on_each_member's_sign": {"agree": 7, "disagree": 0, "too_close_to_tell": 12}, "on_each_pair's_order": {"agree": 103, "disagree": 0, "too_close_to_tell": 68}, "mean_difference": -7.51, "mean_absolute_difference_as_percent_of_the_mean_size": 44.6, "mean_absolute_difference_in_changes_between_members_as_percent_of_their_mean_size": 13.0}, "PBE0-D3(BJ) against ωB97M-V": {"on_each_member's_sign": {"agree": 4, "disagree": 5, "too_close_to_tell": 10}, "on_each_pair's_order": {"agree": 91, "disagree": 0, "too_close_to_tell": 80}, "mean_difference": -10.2, "mean_absolute_difference_as_percent_of_the_mean_size": 67.8, "mean_absolute_difference_in_changes_between_members_as_percent_of_their_mean_size": 27.9}, "r²SCAN-D4 against ωB97M-V": {"on_each_member's_sign": {"agree": 3, "disagree": 11, "too_close_to_tell": 5}, "on_each_pair's_order": {"agree": 67, "disagree": 7, "too_close_to_tell": 97}, "mean_difference": -20.1, "mean_absolute_difference_as_percent_of_the_mean_size": 130.6, "mean_absolute_difference_in_changes_between_members_as_percent_of_their_mean_size": 42.6}}}]}